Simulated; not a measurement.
{"title": "Electromigration barriers: the Si interstitial in PdSi", "crystal": {"formula": "PdSi", "structure": "MnP type", "space group": "Pnma (62)", "r²SCAN conventional cell's edges in Å, and its angles": [5.583, 3.45, 6.13, 90.0, 90.0, 90.0]}, "method": "Plane-wave PAW DFT in our DFT code, in a periodic cell of 96 sites, at the perfect crystal's lattice at 0 K, with no spin–orbit coupling or zero-point energy. The learned potential PET-MAD proposed the starting structures, and gives none of the values. Structures and vibrations are r²SCAN's, without spin, with 0.25 eV of Gaussian smearing and k-points about 0.26 Å⁻¹ apart. Energies are single points on an interpolated mesh that is three times as fine, extrapolated from 0.15 eV of smearing to none, each with a search for lower electronic and magnetic states at 0.41 Å⁻¹. PBEsol and RPBE take those structures, scaled to their own volumes of the crystal. The smooth cutoff's middle is 390 eV in r²SCAN and 360 eV in the others. Each energy is corrected to zero pressure, by r²SCAN's stress and bulk modulus. The vibrations of the saddle of hop 1, the saddle of hop 3, the saddle of hop 5 and the saddle of hop 7 were run separately, in 36 minutes on an H100, and aren't among its listed runs.", "lab_check": "This method missed its lab check. The main method differed from the measured values of 12 energies of vacancies' formation and migration by 12% on average; 5 elements' activation energies of self-diffusion by 3% on average; 5 elements' diffusion coefficients at high temperatures by a factor of 6.9 on average (all too low); 7 tracers' activation energies in compounds by 27% on average (5 too high); and 4 tracers' diffusion coefficients in compounds by a factor of 110 on average (all too low). Those are in Al, Co, Cu, Mo, MoSi2, Ni2Si, Ni3Al, NiAl, TiAl and W, and we found no firm value for Ru, Rh or Ir. Only the compounds' tracers were outside our limits. Compounds were taken as exactly stoichiometric, though a slight excess of one element can move their energies by more than these misses.", "our_tests": "In r²SCAN, in five or six crystals of high symmetry, cells of over twice the size moved 24 single defects' formation energies by 2% on average (0.13 eV at most), and 10 vacancies' barriers by 2% (0.08 eV). One of those cells' 9 searches for an interstitial missed its lowest form, by 0.2 eV. Denser k-points moved such energies by under 1% on average, and prefactors by up to threefold. A second search, on another potential, repeated 20 of 20 defects' barriers, and VASP's single points differed on 13 by under 1% on average (0.04 eV at most). A search can still miss a lower form or route. ", "about": "As this defect travels it carries 1 Si atom with it. A migration barrier is the highest saddle of the lowest route found on which the defect advances without end, over the lowest form that has the same atoms, which needn't lie on that route. How much it carries depends on its number too, so the activation energy adds its formation energy, with atoms taken from or given to the bulk. That is an effective energy at 300 °C, with the chemical potentials that the bulk's single defects set at the exact composition. Rates are from classical harmonic transition-state theory, with the forms in equilibrium with each other, and are poor for barriers under about 0.15 eV. All methods use r²SCAN's vibrations of all the free atoms, in which any mode under 1.0 THz counts as that, but for a saddle's unstable one. Diffusion is that of a walk on the listed hops. A hop with no prefactor of its own takes that of r²SCAN's limiting one, and a form with no vibrations of its own takes the entropy of r²SCAN's lowest. The walk's count of parallel paths can be threefold off. The temperatures stand for a working chip, an accelerated test and the hottest step in making its wiring, at zero pressure. The current's force isn't calculated here. Lengths are in Å, volumes in Å³, charges in e and moments in μB. Bader charges are rough, and are left out where the program found their basins unstable. In r²SCAN the Si interstitial rests at 0 K as Si on Pd's site and Pd interstitial, which is 0.67 eV lower, and its barrier counts from there.", "search": {"about": "The potential tried the extra atom's hops, alone and in exchange with a neighbour. The defect could have at most two further misplaced atoms or empty sites, within about 5 Å. It sought no saddle over 7 eV. r²SCAN screened the likely hops by single points, and refined the lowest routes by climbing-image elastic bands.", "on the potential": {"forms": 9, "elastic bands": 488}, "in r²SCAN": {"single points": 25, "relaxations": 6, "elastic bands": 10}}, "effective formation energy of its lowest form, eV": {"r²SCAN": 2.47, "PBEsol": 2.65, "RPBE": 2.21, "spread": "0.44 eV, or 18% of their mean size"}, "binding energy of form 1 against its parts far apart (Si on Pd's site and Pd interstitial), in eV, positive if bound": {"r²SCAN": 1.07, "PBEsol": 1.03, "RPBE": 0.95}, "supercell": [[0.0, -10.3501, 6.1305], [0.0, 10.3501, 6.1305], [-11.1664, 0.0, -6.1305]], "perfect crystal, in r²SCAN": {"Si": {"mean Bader charge": 0.62, "mean Bader volume": 12.7}, "Pd": {"mean Bader charge": -0.62, "mean Bader volume": 16.8}}, "forms, with energies over each method's lowest": [{"form": 1, "energy, eV": {"r²SCAN": 0.0, "PBEsol": 0.0, "RPBE": 0.0}, "in r²SCAN": {"parts": [{"part": "Si on Pd's site", "neighbours": {"Si": "2 at 2.32, 1 at 2.43, 1 at 2.51", "Pd": "1 at 2.36, 1 at 2.54"}, "Bader charge": 0.28, "Bader volume": 13.6}, {"part": "Pd interstitial", "neighbours": {"Si": "2 at 2.30, 1 at 2.36, 1 at 2.48, 1 at 2.56", "Pd": "2 at 2.66, 1 at 2.72, 2 at 2.87"}, "Bader charge": -0.97, "Bader volume": 15.9}], "the parts' distances from each other, from an antisite's lattice site": [1.86], "structure": {"elements, in order": "Si49Pd48", "positions": [[-4.4973, -2.5886, 3.6475], [-0.9902, -0.8669, 2.629], [-1.8192, -2.5876, 5.6956], [-3.7697, -0.4322, 0.3597], [-4.6879, 7.7633, 3.4629], [-0.9662, -0.8726, 8.7537], [-1.7702, 7.762, 5.6871], [-3.7577, -0.8565, 6.5815], [-4.6125, 0.8727, 3.5142], [-0.9392, 2.6027, 2.6398], [-1.7935, 0.8603, 5.7025], [-3.7533, 2.6265, 0.424], [-4.5941, -9.3926, 3.4205], [-0.9394, 2.572, 8.7703], [-1.7833, 0.8631, -0.454], [-3.7532, 2.5501, 6.5545], [-4.5939, 4.2187, 3.4217], [-0.9662, -4.3021, 8.754], [-1.784, 4.3127, 5.6777], [-3.758, -4.3188, 6.5825], [-4.6127, -6.0478, 3.5137], [-0.9869, -4.3098, 2.6307], [-1.7927, -6.036, 5.7041], [-3.7674, 5.6149, 6.4959], [-10.2038, 4.3248, -2.6279], [-6.5327, -4.5021, 2.706], [-7.4241, 4.3093, -0.4357], [-9.3485, -4.308, 0.4353], [-10.1784, -2.5875, 3.4871], [-6.5333, -0.6715, 2.7066], [-7.4095, -2.5875, 5.6894], [-9.349, -0.8665, 0.4349], [-10.1911, 0.8424, -2.6163], [-6.6001, -7.8002, 2.6363], [-7.4626, 0.8887, -0.4356], [-9.3539, -7.761, 0.4432], [-10.2036, 0.8501, 3.5026], [-6.6001, 2.6264, 2.6373], [-7.4241, 0.866, 5.6946], [-9.3539, 2.5868, 0.443], [-10.1901, 4.3329, 3.515], [-6.5863, 6.0106, 2.5806], [-7.4607, -6.0626, -0.4359], [-9.3569, 6.0422, 0.4406], [-10.1972, -2.5871, -2.6329], [-6.587, 9.5152, 2.58], [-7.2125, -2.5864, -0.4847], [-9.3567, -0.8668, 6.5712], [-5.824, -2.5863, 1.6074], [-0.0163, -0.8805, 4.9668], [-2.6855, -2.5949, 1.9524], [-2.8197, -0.8291, 4.2489], [-5.5799, -2.5874, 7.2923], [-0.0263, -0.8676, 11.093], [-2.7965, -2.5875, 8.0234], [-2.7986, 9.4865, 4.1937], [-5.5734, 0.9785, 1.1611], [-0.0235, 2.5845, 4.9682], [-2.7259, 0.9345, 1.9676], [-2.7938, 2.5814, 4.2483], [-5.5711, 0.8889, 7.2605], [-0.0231, -7.7599, 4.9683], [-2.7577, 0.8679, 8.0241], [-2.7939, -7.7553, 4.2482], [-5.5709, 4.2866, 1.1305], [-0.026, 6.0428, 4.9627], [-2.7571, 4.3077, 1.8945], [-2.7987, 6.0389, 4.1951], [-5.5721, -6.1518, 1.161], [-0.0156, -4.294, 4.9675], [-2.7249, 4.2409, 8.0982], [-2.8189, -4.3482, 4.2511], [-11.136, -6.0281, 1.1706], [-5.6009, -4.3191, 5.0008], [-8.3639, -6.0189, 1.8993], [-8.4, -4.3038, 4.2372], [-11.1399, -2.5872, 1.1671], [-5.6011, -0.8566, 5.0008], [-8.3513, -2.5871, 1.8353], [-8.4007, -0.871, 4.2373], [-11.1393, 0.86, -4.9539], [-5.6117, 2.5987, -1.1932], [-8.3688, -9.4922, 1.9019], [-8.4267, 2.6064, -1.8986], [-11.1367, 0.8532, 1.1704], [-5.6113, 2.5769, 4.9376], [-8.3642, 0.8445, 1.8994], [-8.4265, 2.5696, 4.2325], [-11.1385, 4.3137, 1.1767], [-5.7069, 5.7583, 4.8417], [-8.3684, 4.3184, 1.9025], [-8.4234, -4.2726, -1.8884], [-11.1407, 7.7631, 1.17], [-5.7091, -0.5807, -1.2896], [-8.362, 7.7627, 1.8919], [-8.4245, -0.9006, -1.8893], [-4.3249, -2.5843, -0.2151]]}}}, {"form": 2, "energy, eV": {"r²SCAN": 0.49, "PBEsol": 0.49, "RPBE": 0.42}, "in r²SCAN": {"parts": ["Si on Pd's site", {"part": "Pd interstitial", "neighbours": {"Si": "1 at 2.27, 1 at 2.30, 1 at 2.33, 1 at 2.37, 1 at 2.51", "Pd": "1 at 2.66, 1 at 2.69, 1 at 2.84"}}], "the parts' distances from each other, from an antisite's lattice site": [1.95]}}, {"form": 3, "energy, eV": {"r²SCAN": 0.67, "PBEsol": 0.59, "RPBE": 0.57}, "in r²SCAN": {"parts": [{"part": "Si interstitial", "neighbours": {"Si": "3 at 2.33, 1 at 2.42", "Pd": "1 at 2.47, 4 at 2.53, 1 at 2.66"}}]}}, {"form": 4, "energy, eV": {"r²SCAN": 0.7, "PBEsol": 0.63, "RPBE": 0.59}, "in r²SCAN": {"parts": [{"part": "Si interstitial", "neighbours": {"Si": "1 at 2.23, 1 at 2.51, 2 at 2.54", "Pd": "1 at 2.35, 1 at 2.46, 1 at 2.48, 1 at 2.57, 1 at 2.63"}}], "other atoms far off any site, with that distance": [["Si", 0.98]]}}, {"form": 5, "energy, eV": {"r²SCAN": 0.89, "PBEsol": 0.91, "RPBE": 0.77}, "in r²SCAN": {"parts": [{"part": "Si interstitial", "neighbours": {"Pd": "1 at 2.24, 1 at 2.35, 1 at 2.42", "Si": "1 at 2.24, 1 at 2.30, 1 at 2.47"}}], "other atoms far off any site, with that distance": [["Pd", 0.79]]}}], "hops, with energies likewise": [{"hop": 1, "from form": 3, "to form": 4, "moves": ["Si goes 0.89 Å, from Si's site to off the sites", "Si goes 0.69 Å"], "saddle, eV": {"r²SCAN": 0.75, "PBEsol": 0.66, "RPBE": 0.63}, "r²SCAN Vineyard prefactor from form 1, THz": 58.0}, {"hop": 2, "from form": 3, "to form": 4, "moves": ["Si goes 1.45 Å, from Si's site to off the sites", "Si goes 1.04 Å"], "saddle, eV": {"r²SCAN": 0.83, "PBEsol": 0.75, "RPBE": 0.72}, "r²SCAN Vineyard prefactor from form 1, THz": 190.0}, {"hop": 3, "from form": 3, "to form": 5, "moves": ["Si goes 1.65 Å"], "saddle, eV": {"r²SCAN": 0.95, "PBEsol": 0.89, "RPBE": 0.8}, "r²SCAN Vineyard prefactor from form 1, THz": 18.0}, {"hop": 4, "from form": 3, "to form": 2, "moves": ["Si goes 2.06 Å, from off the sites to Pd's site", "Pd goes 1.92 Å along about ⟨-121⟩, from Pd's site to off the sites"], "saddle, eV": {"r²SCAN": 0.98, "PBEsol": 1.0, "RPBE": 0.85}, "note": "To within 0.15 Å, its saddle is also that of hop 5, and they share its rate in the diffusion."}, {"hop": 5, "from form": 2, "to form": 5, "moves": ["Pd goes 1.35 Å along about ⟨1-11⟩, from off the sites to Pd's site", "Si goes 1.05 Å, from Pd's site to off the sites"], "saddle, eV": {"r²SCAN": 0.98, "PBEsol": 1.0, "RPBE": 0.85}, "r²SCAN Vineyard prefactor from form 1, THz": 7.6, "note": "To within 0.15 Å, its saddle is also that of hop 4, and they share its rate in the diffusion."}, {"hop": 6, "from form": 3, "to form": 5, "moves": ["Si goes 2.01 Å along about ⟨212⟩"], "saddle, eV": {"r²SCAN": 1.05, "PBEsol": 1.04, "RPBE": 0.9}, "r²SCAN Vineyard prefactor from form 1, THz": 35.0}, {"hop": 7, "from form": 3, "to form": 3, "moves": ["Si goes 1.97 Å, from off the sites to Si's site", "Si goes 1.95 Å, from Si's site to off the sites"], "saddle, eV": {"r²SCAN": 1.07, "PBEsol": 1.03, "RPBE": 0.91}, "r²SCAN Vineyard prefactor from form 1, THz": 230.0, "note": "To within 0.15 Å, its saddle is also that of hop 8, and they share its rate in the diffusion."}, {"hop": 8, "from form": 5, "to form": 3, "moves": ["Si goes 1.78 Å along about ⟨100⟩, from Si's site to off the sites", "Si goes 1.72 Å, from off the sites to Si's site"], "saddle, eV": {"r²SCAN": 1.07, "PBEsol": 1.03, "RPBE": 0.91}, "r²SCAN Vineyard prefactor from form 1, THz": 230.0, "note": "To within 0.15 Å, its saddle is also that of hop 7, and they share its rate in the diffusion."}], "directions": {"along a": {"the hops in one period of r²SCAN's route, each in some orientation and sense": [6, 3, 6, 3], "limiting hop": {"r²SCAN": 6, "PBEsol": 7, "RPBE": 6}, "migration barrier, eV": {"r²SCAN": 1.05, "PBEsol": 1.03, "RPBE": 0.9, "spread": "0.15 eV, or 15% of their mean size"}, "form 1 isn't on this route, whose barrier from its own lowest form is, in eV": {"r²SCAN": 0.38, "PBEsol": 0.45, "RPBE": 0.33}, "activation energy, with its formation, eV": {"r²SCAN": 3.52, "PBEsol": 3.68, "RPBE": 3.11, "spread": "0.57 eV, or 17% of their mean size"}, "r²SCAN migration volume": 1.0, "rates": {"r²SCAN unstable mode, i THz": 1.4, "r²SCAN Vineyard prefactor from form 1, in the fixed cell, THz": 35.0, "prefactor with thermal expansion, as used, THz": 53.0, "prefactor in a method with another limiting hop or lowest form, from r²SCAN's vibrations of those, with thermal expansion, as used, THz": {"PBEsol": 190.0}, "log10 of the passages over one such saddle each way, per second, over the number of defects in the lowest form": {"100 °C": {"r²SCAN": -0.4, "PBEsol": 0.3, "RPBE": 1.6, "spread": 2.0}, "300 °C": {"r²SCAN": 4.5, "PBEsol": 5.2, "RPBE": 5.8, "spread": 1.3}, "400 °C": {"r²SCAN": 5.9, "PBEsol": 6.5, "RPBE": 7.0, "spread": 1.1}}}, "log10 of the defect's own diffusion coefficient at 300 °C, in cm²/s": {"r²SCAN": -9.8, "PBEsol": -9.5, "RPBE": -8.4}, "limiting saddle, in r²SCAN": {"moving atoms": [{"element": "Si", "off the straight line": 0.27, "neighbours": {"Si": "1 at 2.22, 1 at 2.26, 1 at 2.78", "Pd": "1 at 2.23, 1 at 2.38, 1 at 2.45, 1 at 2.79"}}], "structure": {"elements, in order": "Si49Pd48", "positions": [[-4.6471, -2.5968, 3.511], [-1.0539, -1.0111, 2.8129], [-1.8483, -2.6117, 5.71], [-3.7639, -0.8556, 0.4507], [-4.6333, 7.7943, 3.5064], [-0.9933, -0.8886, 8.7081], [-1.8525, 7.7836, 5.7227], [-3.793, -0.8503, 6.6082], [-4.6128, 0.8611, 3.502], [-1.0473, 2.8962, 2.8212], [-1.8456, 0.8608, 5.7263], [-3.7307, 2.5781, 0.4533], [-4.6152, -9.4776, 3.5088], [-0.9578, 2.5822, 8.7687], [-1.8092, 0.8393, -0.4315], [-3.7849, 2.5894, 6.6059], [-4.6573, 4.3289, 3.5099], [-1.0376, -4.2198, 8.8682], [-1.8353, 4.3373, 5.7303], [-3.7881, -4.2976, 6.5654], [-4.6096, -6.048, 3.5222], [-0.9878, -4.3289, 2.6164], [-1.8337, -6.0088, 5.6987], [-3.7838, 6.0363, 6.6012], [-10.2022, 4.388, -2.5438], [-6.5435, -4.3003, 2.6268], [-7.397, 4.2929, -0.4479], [-9.3084, -4.279, 0.3942], [-10.1644, -2.6353, 3.4464], [-6.5383, -0.8514, 2.6142], [-7.3963, -2.604, 5.6964], [-9.3491, -0.8767, 0.4492], [-10.2811, 0.7908, -2.6234], [-6.5516, -7.7567, 2.659], [-7.4044, 0.8755, -0.4554], [-8.7415, -7.6923, 0.2414], [-10.1815, 0.8464, 3.4832], [-6.52, 2.5822, 2.5931], [-7.3716, 0.7931, 5.6735], [-9.3367, 2.5823, 0.4264], [-10.1826, 4.3125, 3.4643], [-6.5457, 6.0383, 2.6129], [-7.3252, -5.9352, -0.466], [-9.3635, 6.0441, 0.4504], [-10.1862, -2.5867, -2.6192], [-6.5917, 9.5033, 2.6199], [-7.3998, -2.5515, -0.4485], [-9.2678, -0.9602, 6.4858], [0.4666, 2.3337, 1.2378], [-5.558, -2.5609, 1.1615], [-0.0388, -0.9124, 5.0408], [-2.8025, -2.604, 1.9333], [-2.8766, -0.8673, 4.2921], [-5.5658, -2.5822, 7.3002], [-0.0063, -0.9759, 10.9478], [-2.7978, -2.5804, 8.0508], [-2.8223, 9.504, 4.2375], [-5.5477, 0.8582, 1.1596], [-0.0347, 2.5494, 4.9827], [-2.7599, 0.862, 1.9094], [-2.8647, 2.6048, 4.2913], [-5.5625, 0.8651, 7.3174], [0.0359, -7.7461, 4.9753], [-2.7697, 0.8681, 8.0537], [-2.7807, -7.7679, 4.2567], [-5.5554, 4.3093, 1.1604], [-0.0347, 6.1205, 5.0125], [-2.8129, 4.3372, 1.9173], [-2.8615, 6.0493, 4.2786], [-5.5364, -6.0307, 1.1846], [-0.0134, -4.3181, 4.9028], [-2.7703, 4.3121, 8.0599], [-2.8292, -4.319, 4.2394], [-11.1943, -5.6909, 1.1846], [-5.6219, -4.3295, 4.9663], [-8.3333, -5.9593, 1.9344], [-8.3942, -4.3073, 4.248], [-11.1582, -2.6491, 1.1606], [-5.6212, -0.8687, 4.97], [-8.33, -2.5917, 1.8814], [-8.3832, -0.8785, 4.1819], [-11.2394, 0.177, -5.0263], [-5.5831, 2.5805, -1.1482], [-8.4231, -9.4917, 1.9046], [-8.4102, 2.5998, -1.9086], [-11.1522, 0.8589, 1.1681], [-5.6124, 2.5875, 4.9552], [-8.3542, 0.8396, 1.8593], [-8.3924, 2.5799, 4.0731], [-11.153, 4.2957, 1.1497], [-5.6074, 6.0811, 4.9673], [-8.3586, 4.3368, 1.8613], [-8.3913, -4.2909, -1.924], [-11.1551, 7.7376, 1.1993], [-5.6137, -0.8366, -1.1723], [-8.336, 7.7379, 1.9062], [-8.419, -0.8486, -1.9044]]}}}, "along b": {"the hops in one period of r²SCAN's route, each in some orientation and sense": [2, 1, 2, 1], "limiting hop": {"r²SCAN": 2, "PBEsol": 2, "RPBE": 2}, "migration barrier, eV": {"r²SCAN": 0.83, "PBEsol": 0.75, "RPBE": 0.72, "spread": "0.11 eV, or 14% of their mean size"}, "form 1 isn't on this route, whose barrier from its own lowest form is, in eV": {"r²SCAN": 0.16, "PBEsol": 0.17, "RPBE": 0.15}, "activation energy, with its formation, eV": {"r²SCAN": 3.31, "PBEsol": 3.4, "RPBE": 2.93, "spread": "0.47 eV, or 15% of their mean size"}, "r²SCAN migration volume": -2.6, "rates": {"r²SCAN unstable mode, i THz": 1.8, "r²SCAN Vineyard prefactor from form 1, in the fixed cell, THz": 190.0, "prefactor with thermal expansion, as used, THz": 61.0, "log10 of the passages over one such saddle each way, per second, over the number of defects in the lowest form": {"100 °C": {"r²SCAN": 2.5, "PBEsol": 3.6, "RPBE": 4.0, "spread": 1.5}, "300 °C": {"r²SCAN": 6.4, "PBEsol": 7.2, "RPBE": 7.4, "spread": 1.0}, "400 °C": {"r²SCAN": 7.5, "PBEsol": 8.1, "RPBE": 8.4, "spread": 0.9}}}, "log10 of the defect's own diffusion coefficient at 300 °C, in cm²/s": {"r²SCAN": -9.0, "PBEsol": -8.2, "RPBE": -8.0}, "limiting saddle, in r²SCAN": {"moving atoms": [{"element": "Si", "off the straight line": 0.27, "neighbours": {"Si": "1 at 2.33, 1 at 2.67, 1 at 2.85", "Pd": "2 at 2.35, 1 at 2.47, 1 at 2.50, 1 at 2.79"}, "Bader charge": 0.54, "Bader volume": 12.3}, {"element": "Si", "off the straight line": 0.04, "neighbours": {"Si": "1 at 2.30, 1 at 2.33, 1 at 2.40, 1 at 2.54", "Pd": "2 at 2.44, 1 at 2.50, 1 at 2.58, 1 at 2.74, 1 at 2.80"}, "Bader charge": 0.34, "Bader volume": 11.2}], "structure": {"elements, in order": "Si49Pd48", "positions": [[-4.605, -2.5759, 3.5192], [-0.9592, -0.8678, 2.6587], [-1.8462, -2.615, 5.7049], [-3.787, -0.8939, 0.4139], [-4.6233, 7.7631, 3.5079], [-0.9777, -0.8628, 8.7398], [-1.8402, 7.7798, 5.7037], [-3.7655, -0.8664, 6.5777], [-4.6463, 0.838, 3.5043], [-1.2802, 2.5632, 2.4773], [-1.839, 0.8721, 5.6978], [-3.7584, 2.5686, 0.4472], [-4.601, -9.4999, 3.5048], [-0.9687, 2.5854, 8.7452], [-1.8517, 0.8451, -0.4686], [-3.7745, 2.5877, 6.595], [-4.6238, 4.3222, 3.5174], [-0.983, -4.3095, 8.7753], [-1.8408, 4.3293, 5.7081], [-3.7715, -4.2938, 6.5486], [-4.6062, -6.0392, 3.5119], [-0.9827, -4.2908, 2.6221], [-1.8346, -6.0285, 5.6791], [-3.7552, 6.0429, 6.5804], [-10.2029, 4.5631, -2.6169], [-6.5443, -4.3337, 2.6359], [-7.3684, 4.3756, -0.3816], [-9.3583, -4.3098, 0.4339], [-10.2003, -2.5736, 3.5045], [-6.554, -0.8687, 2.643], [-7.4034, -2.5757, 5.699], [-9.3454, -0.9267, 0.4833], [-9.7623, 0.7608, -1.781], [-6.4576, -7.7426, 2.6384], [-7.4389, 0.8303, -0.4578], [-9.2789, -7.778, 0.2958], [-10.2074, 0.8584, 3.4775], [-6.5398, 2.5817, 2.6153], [-7.3995, 0.8586, 5.7023], [-9.3456, 2.6086, 0.4685], [-10.1942, 4.3233, 3.5003], [-6.5458, 6.0327, 2.637], [-7.3938, -6.0421, -0.4558], [-9.3536, 6.0396, 0.4512], [-10.2109, -2.6108, -2.6613], [-6.5412, 9.4691, 2.6166], [-7.3796, -2.6775, -0.3524], [-9.3525, -0.8804, 6.5656], [1.0016, 2.3152, 2.662], [-5.5483, -2.5986, 1.1888], [-0.0572, -0.9612, 4.9971], [-2.7715, -2.5673, 1.9113], [-2.8208, -0.8592, 4.2505], [-5.5587, -2.5929, 7.2996], [-0.0249, -0.8758, 11.0615], [-2.7765, -2.5938, 8.0285], [-2.8265, 9.4697, 4.2143], [-5.5828, 0.8554, 1.1712], [-0.0399, 2.7022, 4.9948], [-2.8049, 0.7854, 1.8971], [-2.8478, 2.5772, 4.2588], [-5.5625, 0.8622, 7.3083], [-0.0152, -7.7617, 4.9412], [-2.7661, 0.8562, 8.0351], [-2.8044, -7.7554, 4.2341], [-5.5424, 4.3057, 1.1819], [-0.0557, 6.0992, 5.0235], [-2.7905, 4.357, 1.8959], [-2.8261, 6.0505, 4.243], [-5.5523, -6.0342, 1.1603], [-0.0268, -4.3072, 4.9449], [-2.7635, 4.316, 8.0341], [-2.8226, -4.3148, 4.2223], [-11.175, -6.0005, 1.1273], [-5.6033, -4.305, 4.9678], [-8.3682, -6.0393, 1.8683], [-8.3847, -4.3064, 4.245], [-11.1443, -2.6108, 1.1833], [-5.6161, -0.8696, 4.9858], [-8.3345, -2.614, 1.9484], [-8.4023, -0.8527, 4.2373], [-11.1924, 0.7682, -5.0488], [-5.5721, 2.5605, -1.1524], [-8.3784, -9.517, 1.9234], [-8.2726, 2.7295, -1.8884], [-11.1526, 0.8657, 1.1281], [-5.6041, 2.5834, 4.9678], [-8.3638, 0.8394, 1.8765], [-8.3767, 2.5727, 4.1653], [-11.1499, 4.3409, 1.1874], [-5.6005, 6.0333, 4.9808], [-8.3469, 4.3394, 1.9146], [-8.3972, -4.3095, -1.8942], [-11.1531, 7.7933, 1.1673], [-5.6093, -0.8471, -1.1709], [-8.3491, 7.7328, 1.8747], [-8.3215, -1.0994, -1.8841]]}}}, "along c": {"the hops in one period of r²SCAN's route, each in some orientation and sense": [2, 1, 2, 1], "limiting hop": {"r²SCAN": 2, "PBEsol": 2, "RPBE": 2}, "energies and rates": "the same as along b", "log10 of the defect's own diffusion coefficient at 300 °C, in cm²/s": {"r²SCAN": -8.5, "PBEsol": -7.7, "RPBE": -7.5}}}, "for reference, copper's vacancy, calculated alike": {"migration barrier, eV": {"r²SCAN": 0.81, "PBEsol": 0.82, "RPBE": 0.69}, "activation energy, with its formation, eV": {"r²SCAN": 1.96, "PBEsol": 2.07, "RPBE": 1.68}}, "run_times": ["r²SCAN relaxation of the crystal, and its stresses in each functional, in our DFT code (8 atoms): 150 s on 16 vCPUs (AMD EPYC).", "r²SCAN relaxation in our DFT code (96 atoms): 15 s on 16 vCPUs (AMD EPYC).", "r²SCAN single point, with a search for lower electronic states, in our DFT code (96 atoms): 338 s on 16 vCPUs (AMD EPYC).", "PBEsol single point, with a search for lower electronic states, in our DFT code (96 atoms): 97 s on 16 vCPUs (AMD EPYC).", "RPBE single point, with a search for lower electronic states, in our DFT code (96 atoms): 88 s on 16 vCPUs (AMD EPYC).", "r²SCAN vibrations in our DFT code, 6 runs (96 to 97 atoms): 14 to 502 s each on one H200.", "search for forms and paths on a learned potential (97 atoms): 5,615 s on 16 vCPUs (AMD EPYC).", "r²SCAN single points on proposed structures in our DFT code, 5 runs (97 atoms): 12 to 18 s each on one H200.", "r²SCAN relaxation in our DFT code, 6 runs (97 atoms): 8 to 19 s each on one H200.", "r²SCAN climbing-image elastic band in our DFT code, 10 runs (97 atoms): 20 to 29 s each on one H200.", "r²SCAN single point, with a search for lower electronic states, in our DFT code, 13 runs (97 atoms): 16 to 31 s each on one H200.", "PBEsol single point, with a search for lower electronic states, in our DFT code, 13 runs (97 atoms): 14 to 19 s each on one H200.", "RPBE single point, with a search for lower electronic states, in our DFT code, 13 runs (97 atoms): 15 to 22 s each on one H200."]}